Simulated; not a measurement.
{"property": "how strain changes a point defect's energies", "host": "β-Ga2O3", "formula": "Ga2O3", "defect": "C on a site of O paired with Ca on a site of Ga", "symbol": "C_O–Ca_Ga", "method": "Plane-wave PAW DFT, in a supercell of 170 sites with one k-point away from Γ, Gaussian smearing of 0.01 eV and no symmetry, at 0 K and without vibrations, dispersion or spin–orbit coupling. Each charge starts from its own lowest site, structure and spin, which a search of many sites, rebonded shapes and random moves had found in r²SCAN and HSE06, without strain and with an older build. HSE06 relaxed the atoms to 0.005 eV/Å without strain, and to 0.01 at each strain of the series. DD-r²SCAN and r²SCAN each moved the atoms again, without strain. Each method has its own lattice and elastic constants, and its cutoff's middle is 510 eV in HSE06, 570 eV in DD-r²SCAN and 570 eV in r²SCAN. DD-r²SCAN is a dielectric-dependent global hybrid on r²SCAN, whose 26.5% of exact exchange is the inverse of r²SCAN's optical permittivity. G₀W₀ gives only the slope of the host's gap, on r²SCAN's orbitals and lattice and among 4×2×2 k-points, and warned that its gap or screening isn't converged. Each relaxed cell was searched for lower electronic states, with an open shell's net spin held. A strained one starts from the unstrained structure and magnetic order, so another form may come lower under strain. Dipoles come from the stress less the perfect supercell's, averaged over the defect's own symmetry. Charged formation energies have Kumagai and Oba's correction, with r²SCAN's static permittivity and its slope in the strain. Their dipoles take the band edge's own slope, in place of the program's estimated offset.", "known_error": "Against measurements, and as a share of their mean size, HSE06 missed the volumes of 12 dopants in Si, Ge, GaAs and diamond by 20% on average, the pressure shifts of 16 levels in Si, Ge, GaAs and InP by 19%, and the traceless dipoles of 6 defects in Si and diamond by 26%, with every clear sign right. Most of those levels' shifts are largely the band's own. No other host was checked, and so no oxide or nitride.", "definitions": "Strain and stress are positive in tension. The conventional cell's a lies along x and its b in the plane of x and y, and tensors are listed as xx, yy, zz, yz, xz and xy. The elastic dipole is minus the formation energy's slope in the strain, with the atoms' chemical potentials fixed. The relaxation volume is that energy's slope in the pressure, where 1 Å³ is 6.24 meV/GPa. It's the crystal's change of volume at a fixed number of sites. An atom's listed neighbours are only its nearest, and may leave out bonds that are over about a tenth longer. A charged defect's values depend on where its electrons go, and have the Fermi level tied to the valence band's top unless they name the conduction band. Where a strain splits either edge, dipoles and slopes take its mean, while the series takes the highest valence state and the lowest conduction one. Under biaxial strain the crystal is a film on the named plane with a free face, and under uniaxial stress a bar along the named direction with free sides, both by linear elasticity. The values hold only for the printed form and its copies under the host's symmetry. Any form on an unlike site or along an unlike bond wasn't strained, though it can lie close in energy and have slopes of the other sign.", "notes": ["At the charge -2: In the search this pair lay above its separated parts at every Fermi level, so it isn't bound, and would last only while they can't move.", "By the search it can also take the charge +1 and +3, at which it wasn't strained.", "All the methods share a supercell and k-point that needn't have the host's symmetry. Where an unpaired electron has nearly equal orbitals to choose from, that can pick one or turn the dipole."], "host_crystal": {"space_group": "C2/m", "a_b_c_Å": {"HSE06": [12.279, 3.042, 5.808], "DD-r²SCAN": [12.163, 3.017, 5.77], "r²SCAN": [12.256, 3.04, 5.809]}, "β_in_HSE06_degrees": 103.8, "volume_per_atom_Å3": {"HSE06": 10.53, "DD-r²SCAN": 10.28, "r²SCAN": 10.51}, "bulk_modulus_GPa": {"HSE06": 181, "DD-r²SCAN": 197, "r²SCAN": 181}, "elastic_constants_in_HSE06_GPa": {"C11": 246, "C12": 127, "C13": 135, "C15": -19, "C22": 357, "C23": 81, "C25": 14, "C33": 358, "C35": 8, "C44": 52, "C46": 18, "C55": 76, "C66": 99}, "band_gap_eV": {"HSE06": 4.19, "DD-r²SCAN": 5.74, "r²SCAN": 3.02}, "gap_under_pressure_meV_per_GPa": {"HSE06": 46.3, "DD-r²SCAN": 44.7, "r²SCAN": 45.0, "G₀W₀": 53.8}, "dipole_to_add_per_unit_charge_for_the_conduction_band_in_HSE06_eV": [8.4, 7.8, 9.0, 0.0, -0.6, 0.0]}, "states": [{"charge": 0, "net_spin_μB": 1, "structure_in_HSE06": {"point_group_within_0.04_Å": "1", "in_words": "One Ca has 5 O at 2.16 to 2.35 Å, 1 C at 2.58 Å and 1 Ga at 3.06 Å, and lies 0.17 Å from a site of Ga, which in the perfect crystal has 6 neighbours at a mean 2.00 Å. One C lies between the sites, with 1 O at 1.41 Å and 2 Ga at 1.95 to 2.06 Å. One O lies between the sites, with 1 C at 1.41 Å and 1 Ga at 1.91 Å. A site of O, which in the perfect crystal has 3 neighbours at a mean 1.91 Å, is empty, with 3 Ga at 2.05 to 2.18 Å from its middle. A site of O, which in the perfect crystal has 3 neighbours at a mean 1.91 Å, is empty, with 1 Ca at 1.79 Å and 2 Ga at 1.95 to 2.02 Å from its middle. The largest moments, in μB, are 0.57 on C and 0.15 on O.", "nearest_atoms_Å": ["O 0.94 -0.68 -0.49", "Ca -1.25 1.77 1.28", "C -0.34 -0.23 -0.08", "Ga 1.99 -1.15 1.03", "Ga -1.40 0.30 -1.64", "Ga -1.21 -1.27 1.46", "Ga 1.79 0.46 -2.15", "O -3.39 1.82 1.00", "Ga 1.86 -2.87 -2.31", "O -0.81 3.60 0.13", "O 0.80 1.83 2.22", "O -1.40 0.15 2.91", "O -1.41 3.50 2.86"]}, "Bader_charges_and_volumes_in_HSE06": "Ca +1.57 e and 10.8 Å³; C -0.41 e and 11.8 Å³; O -1.25 e and 12.2 Å³; the perfect host's Ga +2.01 e and 7.7 Å³; the perfect host's O -1.34 e and 12.4 Å³", "elastic_dipole_eV": {"HSE06": [11.6, 19.8, 18.6, -1.4, 4.3, 2.0], "DD-r²SCAN": [12.3, 21.1, 19.0, -1.8, 4.7, 1.9], "r²SCAN": [11.5, 19.4, 17.5, -1.7, 4.3, 1.8]}, "relaxation_volume_Å3": {"HSE06": 14.2, "DD-r²SCAN": 13.6, "r²SCAN": 13.8}, "slopes_of_the_formation_energy": {"meV_per_%_of_biaxial_strain": {"(0 0 1)": {"HSE06": -207, "DD-r²SCAN": -221, "r²SCAN": -206}}, "meV_per_%_of_strain_under_uniaxial_stress": {"[1 0 0]": {"HSE06": -13, "DD-r²SCAN": -17, "r²SCAN": -16}}}}, {"charge": -2, "net_spin_μB": 1, "structure_in_HSE06": {"point_group_within_0.04_Å": "1", "in_words": "One C has 3 Ga at 1.89 to 1.97 Å and 1 Ca at 2.41 Å, and lies 0.30 Å from a site of O, which in the perfect crystal has 4 neighbours at a mean 2.01 Å. One Ca has 5 O at 2.18 to 2.34 Å, 1 C at 2.41 Å and 2 Ga at 3.01 to 3.11 Å, and lies on a site of Ga, which in the perfect crystal has 6 neighbours at a mean 2.00 Å. The host's other largest moves are O by 0.38 Å and O by 0.32 Å. The largest moments, in μB, are 0.64 on C.", "nearest_atoms_Å": ["C 0.07 0.89 -0.81", "Ca -0.06 -0.89 0.81", "Ga 1.51 0.63 -2.00", "Ga -1.73 0.56 -1.46", "Ga -0.05 2.12 0.73", "O 2.10 -0.91 1.09", "O -0.48 -2.70 2.00", "O -0.56 0.86 2.07", "O -2.14 -1.01 -0.08", "O 0.11 -2.61 -0.77", "Ga -0.03 -3.99 0.71"]}, "Bader_charges_and_volumes_in_HSE06": "C -1.36 e and 14.2 Å³; Ca +1.55 e and 10.5 Å³", "elastic_dipole_eV": {"HSE06": [25.8, 26.8, 22.9, 0.4, -0.5, 0.5], "DD-r²SCAN": [27.4, 28.7, 24.3, 0.6, -0.8, 0.6], "r²SCAN": [25.9, 26.6, 22.1, 0.4, -0.4, 0.6]}, "relaxation_volume_Å3": {"HSE06": 22.4, "DD-r²SCAN": 21.8, "r²SCAN": 22.2}, "relaxation_volume_with_the_Fermi_level_at_the_conduction_band_Å3": {"HSE06": 7.5, "DD-r²SCAN": 7.5, "r²SCAN": 7.8}, "slopes_of_the_formation_energy": {"meV_per_%_of_biaxial_strain": {"(0 0 1)": {"HSE06": -386, "DD-r²SCAN": -406, "r²SCAN": -385}}, "meV_per_%_of_strain_under_uniaxial_stress": {"[1 0 0]": {"HSE06": -104, "DD-r²SCAN": -109, "r²SCAN": -107}}}}], "levels": [{"transition": "(0/-2)", "notes": ["These charges' lowest forms are different centres, on unlike sites, along unlike axes or with their parts exchanged. So this level and its shifts hold only if the defect can move from one to the other."], "above_the_valence_band_eV": {"HSE06": 3.66, "DD-r²SCAN": 4.39, "r²SCAN": 2.74}, "growth_of_its_distance_from_the_valence_band_meV_per_GPa": {"HSE06": 26, "DD-r²SCAN": 26, "r²SCAN": 26}, "growth_of_its_distance_from_the_conduction_band_meV_per_GPa": {"HSE06": 21, "DD-r²SCAN": 19, "r²SCAN": 19}}], "agreement_of_the_methods": "Each of the defect's volumes and slopes has 3 methods. Of the 9 that aren't close to zero, they agree on every sign, and their range is a median 5% of the largest size. They agree on the order of the charges' volumes.", "series_in_HSE06": {"hydrostatic_pressure": {"volume_change_%": [-1.5, 0.0, 1.5], "pressure_GPa": [2.8, 0.0, -2.63], "band_gap_eV": [4.316, 4.19, 4.065], "charge_0": {"change_in_formation_energy_meV": [238, 0, -242], "mean_distance_from_Ca_to_its_5_nearest_O_Å": [2.243, 2.252, 2.262], "mean_distance_from_C_to_its_1_nearest_O_Å": [1.413, 1.412, 1.41]}, "charge_-2": {"change_in_formation_energy_meV": [384, 0, -382], "mean_distance_from_C_to_its_3_nearest_Ga_Å": [1.924, 1.933, 1.943], "mean_distance_from_Ca_to_its_5_nearest_O_Å": [2.23, 2.24, 2.25]}, "(0/-2)_between_different_centres_above_the_valence_band_eV": [3.737, 3.664, 3.594]}, "biaxial_strain_on_(0 0 1)": {"strain_%": [-2.0, -1.0, 0.0, 1.0, 2.0], "stress_GPa": [-7.17, -3.62, 0.0, 3.62, 7.17], "volume_change_per_unit_strain": 1.39, "band_gap_eV": [4.386, 4.293, 4.19, 4.038, 3.861], "rise_of_the_valence_top_beyond_its_mean_slope_meV": [-2, -1, 0, 41, 98], "charge_0": {"change_in_formation_energy_meV": [414, 207, 0, -208, -421], "mean_distance_from_Ca_to_its_5_nearest_O_Å": [2.229, 2.241, 2.252, 2.263, 2.275], "mean_distance_from_C_to_its_1_nearest_O_Å": [1.414, 1.413, 1.412, 1.411, 1.41]}, "charge_-2": {"change_in_formation_energy_meV": [763, 387, 0, -477, -995], "mean_distance_from_C_to_its_3_nearest_Ga_Å": [1.919, 1.926, 1.933, 1.941, 1.949], "mean_distance_from_Ca_to_its_5_nearest_O_Å": [2.219, 2.229, 2.24, 2.251, 2.263]}, "(0/-2)_between_different_centres_above_the_valence_band_eV": [3.838, 3.754, 3.664, 3.53, 3.377]}, "uniaxial_stress_along_[1 0 0]": {"strain_%": [-1.0, 0.0, 1.0], "stress_GPa": [-1.6, 0.0, 1.59], "volume_change_per_unit_strain": 0.39, "band_gap_eV": [4.221, 4.19, 4.157], "charge_0": {"change_in_formation_energy_meV": [15, 0, -11], "mean_distance_from_Ca_to_its_5_nearest_O_Å": [2.249, 2.252, 2.255], "mean_distance_from_C_to_its_1_nearest_O_Å": [1.412, 1.412, 1.412]}, "charge_-2": {"change_in_formation_energy_meV": [107, 0, -110], "mean_distance_from_C_to_its_3_nearest_Ga_Å": [1.93, 1.933, 1.937], "mean_distance_from_Ca_to_its_5_nearest_O_Å": [2.238, 2.24, 2.242]}, "(0/-2)_between_different_centres_above_the_valence_band_eV": [3.71, 3.664, 3.614]}}, "run_times": ["HSE06 relaxation and search for lower states of the perfect supercell, in the DFT code (170 atoms): 29 s on one H200.", "HSE06 relaxation and search for lower states, in the DFT code, 2 runs (170 atoms): 33 to 35 s each on one H100.", "HSE06 relaxations and searches for lower states under strain of the perfect supercell, in the DFT code, 2 runs (170 atoms): 53 to 57 s each on one H200.", "HSE06 relaxations and searches for lower states under strain of the perfect supercell, in the DFT code (170 atoms): 91 s on one H100.", "HSE06 relaxations and searches for lower states under strain, in the DFT code, 2 runs (170 atoms): 188 to 195 s each on one H100.", "DD-r²SCAN relaxation and search for lower states of the perfect supercell, in the DFT code (170 atoms): 42 s on one H200.", "DD-r²SCAN relaxation and search for lower states, in the DFT code, 2 runs (170 atoms): 40 to 43 s each on one H100.", "r²SCAN relaxation and search for lower states of the perfect supercell, in the DFT code (170 atoms): 139 s on 8 vCPUs (AMD EPYC).", "r²SCAN relaxation and search for lower states, in the DFT code, 2 runs (170 atoms): 369 to 448 s each on 8 vCPUs (AMD EPYC 9755)."]}